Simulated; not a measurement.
{"property": "how strain changes a point defect's energies", "host": "wurtzite BeO", "formula": "BeO", "defect": "a vacancy of Be paired with an interstitial H", "symbol": "v_Be–H_i", "method": "Plane-wave PAW DFT, in a supercell of 300 sites with one k-point at Γ, Gaussian smearing of 0.01 eV and no symmetry, at 0 K and without vibrations, dispersion or spin–orbit coupling. Each charge starts from its own lowest site, structure and spin, which a search of many sites, rebonded shapes and random moves had found in r²SCAN and HSE06, without strain and with an older build. HSE06 relaxed the atoms to 0.005 eV/Å without strain, and to 0.01 at each strain of the series. DD-r²SCAN and r²SCAN each moved the atoms again, without strain. Each method has its own lattice and elastic constants, and its cutoff's middle is 510 eV in HSE06, 570 eV in DD-r²SCAN and 570 eV in r²SCAN. DD-r²SCAN is a dielectric-dependent global hybrid on r²SCAN, whose 33.8% of exact exchange is the inverse of r²SCAN's optical permittivity. G₀W₀ gives only the slope of the host's gap, on r²SCAN's orbitals and lattice and among 6×6×4 k-points. Each relaxed cell was searched for lower electronic states, with an open shell's net spin held. A strained one starts from the unstrained structure and magnetic order, so another form may come lower under strain. Dipoles come from the stress less the perfect supercell's, averaged over the defect's own symmetry. Charged formation energies have Kumagai and Oba's correction, with r²SCAN's static permittivity and its slope in the strain. Their dipoles take the band edge's own slope, in place of the program's estimated offset.", "known_error": "Against measurements, and as a share of their mean size, HSE06 missed the volumes of 12 dopants in Si, Ge, GaAs and diamond by 20% on average, the pressure shifts of 16 levels in Si, Ge, GaAs and InP by 19%, and the traceless dipoles of 6 defects in Si and diamond by 26%, with every clear sign right. Most of those levels' shifts are largely the band's own. No other host was checked, and so no oxide or nitride.", "definitions": "Strain and stress are positive in tension. The conventional cell's a lies along x and its b in the plane of x and y, and tensors are listed as xx, yy, zz, yz, xz and xy. The elastic dipole is minus the formation energy's slope in the strain, with the atoms' chemical potentials fixed. The relaxation volume is that energy's slope in the pressure, where 1 Å³ is 6.24 meV/GPa. It's the crystal's change of volume at a fixed number of sites. An atom's listed neighbours are only its nearest, and may leave out bonds that are over about a tenth longer. So these volumes and the series leave out the new site that a vacancy's atom may take elsewhere, which its formation volume and enthalpy would include. A charged defect's values depend on where its electrons go, and have the Fermi level tied to the valence band's top unless they name the conduction band. Where a strain splits either edge, dipoles and slopes take its mean, while the series takes the highest valence state and the lowest conduction one. Under biaxial strain the crystal is a film on the named plane with a free face, and under uniaxial stress a bar along the named direction with free sides, both by linear elasticity. Slopes are for the printed orientation under each equivalent plane or direction. The series takes at each sign the one that lowers the energy most, as if the defect could turn. Each charge is oriented and turned by itself, so the difference of two charges' printed slopes needn't be a level's. The values hold only for the printed form and its copies under the host's symmetry. Any form on an unlike site or along an unlike bond (basal instead of along c, or the reverse) wasn't strained, though it can lie close in energy and have slopes of the other sign.", "notes": ["By the search it can also take the charge -3, at which it wasn't strained."], "host_crystal": {"space_group": "P6_3mc", "a_b_c_Å": {"HSE06": [2.684, 2.684, 4.357], "DD-r²SCAN": [2.669, 2.669, 4.333], "r²SCAN": [2.691, 2.691, 4.371]}, "volume_per_atom_Å3": {"HSE06": 6.8, "DD-r²SCAN": 6.68, "r²SCAN": 6.85}, "bulk_modulus_GPa": {"HSE06": 228, "DD-r²SCAN": 240, "r²SCAN": 225}, "elastic_constants_in_HSE06_GPa": {"C11": 464, "C12": 128, "C13": 91, "C33": 503, "C44": 150, "C66": 168}, "band_gap_eV": {"HSE06": 9.65, "DD-r²SCAN": 12.01, "r²SCAN": 8.56}, "gap_under_pressure_meV_per_GPa": {"HSE06": 50.0, "DD-r²SCAN": 50.8, "r²SCAN": 49.3, "G₀W₀": 54.0}, "dipole_to_add_per_unit_charge_for_the_conduction_band_in_HSE06_eV": [12.8, 12.8, 8.6, 0.0, 0.0, 0.0]}, "states": [{"charge": 1, "net_spin_μB": 2, "structure_in_HSE06": {"point_group_within_0.04_Å": "1", "in_words": "One H lies between the sites, with 1 O at 0.98 Å. A site of Be, which in the perfect crystal has 4 neighbours at a mean 1.64 Å, is empty, with 2 O at 1.65 to 1.69 Å and 2 O at 1.85 to 1.86 Å from its middle. The largest moments, in μB, are 0.73 on O, 0.72 on O and 0.14 on O.", "nearest_atoms_Å": ["H 0.23 0.25 -0.18", "O 1.14 0.56 -0.38", "O -1.58 0.53 -0.35", "O -0.24 -2.01 -0.42", "O -0.24 -0.25 2.04"]}, "Bader_charges_and_volumes_in_HSE06": "H +0.64 e and 1.4 Å³; the perfect host's Be +1.75 e and 1.4 Å³; the perfect host's O -1.75 e and 12.2 Å³", "elastic_dipole_eV": {"HSE06": [2.6, 2.8, 9.8, 0.5, -0.8, 1.0], "DD-r²SCAN": [2.6, 3.5, 10.5, 0.5, -0.6, 0.7], "r²SCAN": [2.8, 1.3, 8.3, -0.2, -0.4, 1.3]}, "relaxation_volume_Å3": {"HSE06": 3.5, "DD-r²SCAN": 3.7, "r²SCAN": 3.0}, "relaxation_volume_with_the_Fermi_level_at_the_conduction_band_Å3": {"HSE06": 11.5, "DD-r²SCAN": 11.8, "r²SCAN": 10.9}, "slopes_of_the_formation_energy": {"meV_per_%_of_biaxial_strain": {"(0 0 1)": {"HSE06": -18, "DD-r²SCAN": -24, "r²SCAN": -12}}, "meV_per_%_of_strain_under_uniaxial_stress": {"[1 0 0]": {"HSE06": -6, "DD-r²SCAN": -3, "r²SCAN": -14}, "[1 1 0]": {"HSE06": -19, "DD-r²SCAN": -19, "r²SCAN": -14}, "[0 1 0]": {"HSE06": 4, "DD-r²SCAN": -4, "r²SCAN": 14}}}}, {"charge": 0, "net_spin_μB": 1, "structure_in_HSE06": {"point_group_within_0.04_Å": "m", "in_words": "One H has 1 O at 0.99 Å, and lies 0.72 Å from a site of Be, which in the perfect crystal has 4 neighbours at a mean 1.64 Å. The largest moments, in μB, are 0.72 on O.", "nearest_atoms_Å": ["H 0.00 0.00 0.00", "O 0.00 -0.97 -0.19", "O 0.00 0.63 2.23"]}, "Bader_charges_and_volumes_in_HSE06": "H +0.65 e and 1.3 Å³", "elastic_dipole_eV": {"HSE06": [5.6, 3.0, 2.6, 0.6, 0.0, 0.0], "DD-r²SCAN": [5.8, 3.1, 2.9, 0.5, 0.0, 0.0], "r²SCAN": [5.2, 2.5, 1.5, 0.7, 0.0, 0.0]}, "relaxation_volume_Å3": {"HSE06": 2.6, "DD-r²SCAN": 2.6, "r²SCAN": 2.2}, "slopes_of_the_formation_energy": {"meV_per_%_of_biaxial_strain": {"(0 0 1)": {"HSE06": -77, "DD-r²SCAN": -79, "r²SCAN": -72}}, "meV_per_%_of_strain_under_uniaxial_stress": {"[1 0 0]": {"HSE06": -45, "DD-r²SCAN": -47, "r²SCAN": -43}, "[1 1 0], [0 1 0]": {"HSE06": -21, "DD-r²SCAN": -22, "r²SCAN": -19}}}}, {"charge": -1, "net_spin_μB": 0, "structure_in_HSE06": {"point_group_within_0.1_Å": "m", "in_words": "One H has 1 O at 0.99 Å, and lies 0.68 Å from a site of Be, which in the perfect crystal has 4 neighbours at a mean 1.64 Å.", "nearest_atoms_Å": ["H 0.00 0.00 0.00", "O 0.00 -0.94 -0.32"]}, "Bader_charges_and_volumes_in_HSE06": "H +0.67 e and 1.3 Å³", "elastic_dipole_eV": {"HSE06": [7.2, 4.6, 0.9, -1.0, 0.0, 0.0], "DD-r²SCAN": [7.2, 4.6, 0.8, -1.0, 0.0, 0.0], "r²SCAN": [6.9, 4.3, 0.4, -1.0, 0.0, 0.0]}, "relaxation_volume_Å3": {"HSE06": 3.0, "DD-r²SCAN": 2.8, "r²SCAN": 2.8}, "relaxation_volume_with_the_Fermi_level_at_the_conduction_band_Å3": {"HSE06": -5.0, "DD-r²SCAN": -5.3, "r²SCAN": -5.1}, "slopes_of_the_formation_energy": {"meV_per_%_of_biaxial_strain": {"(0 0 1)": {"HSE06": -115, "DD-r²SCAN": -115, "r²SCAN": -111}}, "meV_per_%_of_strain_under_uniaxial_stress": {"[1 0 0]": {"HSE06": -59, "DD-r²SCAN": -59, "r²SCAN": -58}, "[1 1 0], [0 1 0]": {"HSE06": -35, "DD-r²SCAN": -35, "r²SCAN": -34}}}}], "levels": [{"transition": "(+1/0)", "above_the_valence_band_eV": {"HSE06": 0.88, "DD-r²SCAN": 2.05, "r²SCAN": 0.29}, "growth_of_its_distance_from_the_valence_band_meV_per_GPa": {"HSE06": -6, "DD-r²SCAN": -6, "r²SCAN": -5}, "growth_of_its_distance_from_the_conduction_band_meV_per_GPa": {"HSE06": 56, "DD-r²SCAN": 57, "r²SCAN": 54}}, {"transition": "(0/-1)", "above_the_valence_band_eV": {"HSE06": 1.57, "DD-r²SCAN": 2.76, "r²SCAN": 0.98}, "growth_of_its_distance_from_the_valence_band_meV_per_GPa": {"HSE06": 2, "DD-r²SCAN": 1, "r²SCAN": 3}, "growth_of_its_distance_from_the_conduction_band_meV_per_GPa": {"HSE06": 48, "DD-r²SCAN": 50, "r²SCAN": 46}}], "agreement_of_the_methods": "Each of the defect's volumes and slopes has 3 methods. Of the 18 that aren't close to zero, they differ on the sign of 1 (the uniaxial slope for the charge +1 on [0 1 0]), and their range is a median 9% of the largest size. They agree on the order of the charges' volumes.", "series_in_HSE06": {"hydrostatic_pressure": {"volume_change_%": [-1.5, 0.0, 1.5], "pressure_GPa": [3.52, 0.0, -3.31], "band_gap_eV": [9.822, 9.65, 9.482], "charge_+1": {"change_in_formation_energy_meV": [72, 0, -79], "the_same_at_the_conduction_band_meV": [244, 0, -247], "mean_distance_from_H_to_its_1_nearest_O_Å": [0.984, 0.983, 0.982], "mean_distance_from_an_empty_site_of_Be_to_its_neighbours_Å": [1.744, 1.764, 1.784]}, "charge_0": {"change_in_formation_energy_meV": [53, 0, -60], "mean_distance_from_H_to_its_1_nearest_O_Å": [0.987, 0.986, 0.985]}, "charge_-1": {"change_in_formation_energy_meV": [60, 0, -66], "mean_distance_from_H_to_its_1_nearest_O_Å": [0.993, 0.991, 0.99]}, "(+1/0)_above_the_valence_band_eV": [0.863, 0.882, 0.901], "(0/-1)_above_the_valence_band_eV": [1.576, 1.568, 1.562]}, "biaxial_strain_on_(0 0 1)": {"strain_%": [-2.0, -1.0, 0.0, 1.0, 2.0], "stress_GPa": [-12.24, -5.85, 0.0, 5.35, 10.21], "volume_change_per_unit_strain": 1.64, "band_gap_eV": [9.956, 9.838, 9.65, 9.426, 9.205], "rise_of_the_valence_top_beyond_its_mean_slope_meV": [127, 33, 0, -5, -15], "charge_+1": {"change_in_formation_energy_meV": [122, 41, 0, -32, -87], "the_same_at_the_conduction_band_meV": [428, 229, 0, -255, -532], "mean_distance_from_H_to_its_1_nearest_O_Å": [0.99, 0.986, 0.983, 0.98, 0.977], "mean_distance_from_an_empty_site_of_Be_to_its_neighbours_Å": [1.729, 1.746, 1.764, 1.783, 1.803]}, "charge_0": {"change_in_formation_energy_meV": [125, 70, 0, -84, -181], "mean_distance_from_H_to_its_1_nearest_O_Å": [0.991, 0.988, 0.986, 0.984, 0.981]}, "charge_-1": {"change_in_formation_energy_meV": [69, 73, 0, -118, -245], "mean_distance_from_H_to_its_1_nearest_O_Å": [0.995, 0.993, 0.991, 0.99, 0.988]}, "(+1/0)_above_the_valence_band_eV": [0.886, 0.911, 0.882, 0.83, 0.788], "(0/-1)_above_the_valence_band_eV": [1.512, 1.572, 1.568, 1.534, 1.504]}, "uniaxial_stress_along_[1 0 0]_unless_another_is_named": {"strain_%": [-1.0, 0.0, 1.0], "stress_GPa": [-4.33, 0.0, 4.08], "volume_change_per_unit_strain": 0.62, "band_gap_eV": [9.714, 9.65, 9.565], "rise_of_the_valence_top_beyond_its_mean_slope_meV": [18, 0, -1], "charge_+1": {"direction": ["[0 1 0]", null, "[1 1 0]"], "change_in_formation_energy_meV": [7, 0, -23], "the_same_at_the_conduction_band_meV": [71, 0, -108], "mean_distance_from_H_to_its_1_nearest_O_Å": [0.981, 0.983, 0.982], "mean_distance_from_an_empty_site_of_Be_to_its_neighbours_Å": [1.755, 1.764, 1.771]}, "charge_0": {"direction": ["[1 1 0]", null, "[1 0 0]"], "change_in_formation_energy_meV": [17, 0, -48], "mean_distance_from_H_to_its_1_nearest_O_Å": [0.987, 0.986, 0.985]}, "charge_-1": {"direction": ["[1 1 0]", null, "[1 0 0]"], "change_in_formation_energy_meV": [14, 0, -60], "mean_distance_from_H_to_its_1_nearest_O_Å": [0.992, 0.991, 0.99]}, "(+1/0)_above_the_valence_band_eV": [0.891, 0.882, 0.858], "(0/-1)_above_the_valence_band_eV": [1.565, 1.568, 1.555]}}, "run_times": ["HSE06 relaxation and search for lower states of the perfect supercell, in the DFT code (300 atoms): 28 s on one H200.", "HSE06 relaxation and search for lower states, in the DFT code, 3 runs (300 atoms): 23 to 31 s each on one H200.", "HSE06 relaxations and searches for lower states under strain of the perfect supercell, in the DFT code, 5 runs (300 atoms): 34 to 61 s each on one H200.", "HSE06 relaxations and searches for lower states under strain, in the DFT code, 3 runs (300 atoms): 139 to 143 s each on one H200.", "DD-r²SCAN relaxation and search for lower states of the perfect supercell, in the DFT code (300 atoms): 45 s on one H200.", "DD-r²SCAN relaxation and search for lower states, in the DFT code, 3 runs (300 atoms): 34 to 42 s each on one H200.", "r²SCAN relaxation and search for lower states of the perfect supercell, in the DFT code (300 atoms): 181 s on 8 vCPUs (AMD EPYC).", "r²SCAN relaxation and search for lower states, in the DFT code, 3 runs (300 atoms): 145 to 397 s each on 8 vCPUs (AMD EPYC, Intel Xeon)."]}